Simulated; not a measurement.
{"series": "Adsorption of C2H6 on β-Ga₂O₃(010)", "what_changes": "how the surface is ended", "about": "These values are gathered from the members' own records, and the series may have further members that aren't given here. A pair of members is compared in the methods that have both. The methods disagree on it if two put it in opposite orders, each by more than any stated margin, and it's otherwise too close to tell if one is within that margin. Signs are counted likewise. A percentage is null where the mean size is within the margin. Agreement between methods doesn't show that they're right.", "quantities": [{"quantity": "adsorption energy, in eV", "methods_and_checks": ["Plane-wave PAW DFT, with one adsorbate in a periodic slab's cell. A learned potential proposed the poses, r²SCAN+rVV10 relaxed the best, and the other functionals took its lowest structure, which they relaxed again on metals and left as it was elsewhere, so another form may be lower in them. Each value is for the lowest structure found in which the adsorbate stays whole, counted from the clean slab and the free adsorbate, and is negative for binding. A member that reacted in every start, or in effect in its lowest structure, is missing. Reactions weren't searched for and no barrier was calculated, so a member with no remark on a lower product may be only metastable too. Members can also differ in their cell, as each one's coverage shows, and unlike surfaces in their slab's thickness and in how fully they're ended."], "members": [{"member": "bare β-Ga₂O₃(010)", "note": "0.7 per nm²; no bond to the surface; counted from a metastable form of the clean slab", "r²SCAN+rVV10": -0.63, "rev-vdW-DF2": -0.42, "RPBE-D3": -0.34, "HSE06-D3": -0.57, "ωB97M-V": -0.61}, {"member": "fluorinated β-Ga₂O₃(010), with 2.9 terminal F and 8.7 bridging F per nm²", "note": "0.7 per nm²; H partly bonded to the surface's Ga at 2.19 Å; counted from a metastable form of the clean slab; its class is unchecked against measurements", "r²SCAN+rVV10": -0.42, "rev-vdW-DF2": -0.31, "RPBE-D3": -0.28, "HSE06-D3": -0.34, "ωB97M-V": -0.4}, {"member": "hydroxylated β-Ga₂O₃(010), with 5.8 terminal OH and 5.8 bridging OH per nm²", "note": "0.7 per nm²; no bond to the surface; counted from a metastable form of the clean slab; its class is unchecked against measurements", "r²SCAN+rVV10": -0.35, "rev-vdW-DF2": -0.27, "RPBE-D3": -0.33, "HSE06-D3": -0.33, "ωB97M-V": -0.35}], "agreement": {"margin": 0.05, "all methods": {"on_each_member's_sign": {"agree": 3, "disagree": 0}, "on_each_pair's_order": {"agree": 1, "disagree": 0, "too_close_to_tell": 2}}, "rev-vdW-DF2 against r²SCAN+rVV10": {"on_each_member's_sign": {"agree": 3, "disagree": 0}, "on_each_pair's_order": {"agree": 2, "disagree": 0, "too_close_to_tell": 1}, "mean_difference": 0.133, "mean_absolute_difference_as_percent_of_the_mean_size": 28.6, "mean_absolute_difference_in_changes_between_members_as_percent_of_their_mean_size": 46.4}, "RPBE-D3 against r²SCAN+rVV10": {"on_each_member's_sign": {"agree": 3, "disagree": 0}, "on_each_pair's_order": {"agree": 1, "disagree": 0, "too_close_to_tell": 2}, "mean_difference": 0.15, "mean_absolute_difference_as_percent_of_the_mean_size": 32.1, "mean_absolute_difference_in_changes_between_members_as_percent_of_their_mean_size": 96.4}, "HSE06-D3 against r²SCAN+rVV10": {"on_each_member's_sign": {"agree": 3, "disagree": 0}, "on_each_pair's_order": {"agree": 2, "disagree": 0, "too_close_to_tell": 1}, "mean_difference": 0.0533, "mean_absolute_difference_as_percent_of_the_mean_size": 11.4, "mean_absolute_difference_in_changes_between_members_as_percent_of_their_mean_size": 21.4}, "ωB97M-V against r²SCAN+rVV10": {"on_each_member's_sign": {"agree": 3, "disagree": 0}, "on_each_pair's_order": {"agree": 2, "disagree": 0, "too_close_to_tell": 1}, "mean_difference": 0.0133, "mean_absolute_difference_as_percent_of_the_mean_size": 2.9, "mean_absolute_difference_in_changes_between_members_as_percent_of_their_mean_size": 7.1}}}]}